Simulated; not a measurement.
{"series": "Wet etching of Si(OH)₃–NHSiH₃ by HF", "what_changes": "the number of explicit waters", "about": "These values are gathered from the members' own records, and the series may have further members that aren't given here. A pair of members is compared in the methods that have both. The methods disagree on it if two put it in opposite orders, each by more than any stated margin, and it's otherwise too close to tell if one is within that margin. Signs are counted likewise. A percentage is null where the mean size is within the margin. Agreement between methods doesn't show that they're right.", "quantities": [{"quantity": "the free-energy barrier at 25 °C, in kJ/mol, as the largest rise from the separate reactants, their complex or an intermediate", "methods_and_checks": ["Each cluster is a free molecule, whose name gives the bond that breaks after a dash, or as atoms 1 and 2 of its SMILES, and one step's rate isn't a film's etch rate. The functionals' values are def2-TZVPD single points by PySCF 2.15.1, in SMD water unless another continuum is named, on B3LYP-D4's structures, which a learned potential proposed, and with B3LYP-D4's vibrations. Any CCSD(T) is Psi4 1.11's DLPNO, with MP2's correction to the basis limit and ωB97M-V's solvation. The separate reactants are the cluster alone, and the etchant with its waters, each at 1 mol/L but for water, which is pure. Every method's barrier is along the path whose top is the lowest found by ωB97M-V, though it may start from a minimum beside that path, and every method's highest free energy is on that same path, which needn't be the lowest by the other methods. These calculations missed their check against measurements. ωB97M-V's barriers are 13 kJ/mol (17%) off on average for molecules in water, and order 49 of 53 clearly different pairs rightly, but its differences are about as far off as the measured ones are large. Against films' etch rates it's 27 kJ/mol (30%) off for Si, Ge and their compounds, and 44 (54%) too low for metals' oxides. It orders only 24 of 35 clear pairs of films rightly, and wrongly makes nitride faster than silica in dilute HF, and Ge slower than Si in H₂O₂."], "members": [{"member": "no further water molecules", "note": "Associative.", "ωB97M-V": 50.2, "PBE0-D3(BJ)": 50.6, "r²SCAN-D4": 44.7, "LC-ωPBE-D3(BJ)": 49.3, "CCSD(T)": 60.3, "ωB97M-V in C-PCM": 53.7}, {"member": "1 further water molecule", "note": "Associative.", "ωB97M-V": 61.7, "PBE0-D3(BJ)": 63.7, "r²SCAN-D4": 55.7, "LC-ωPBE-D3(BJ)": 63.3, "CCSD(T)": 70.2, "ωB97M-V in C-PCM": 65.5}, {"member": "2 further water molecules", "note": "Associative.", "ωB97M-V": 56.0, "PBE0-D3(BJ)": 56.6, "r²SCAN-D4": 46.4, "LC-ωPBE-D3(BJ)": 58.7, "CCSD(T)": 65.6, "ωB97M-V in C-PCM": 59.2}, {"member": "3 further water molecules", "note": "Associative.", "ωB97M-V": 46.3, "PBE0-D3(BJ)": 49.4, "r²SCAN-D4": 39.7, "LC-ωPBE-D3(BJ)": 49.3, "CCSD(T)": 53.7, "ωB97M-V in C-PCM": 48.4}, {"member": "4 further water molecules", "note": "Associative.", "ωB97M-V": 50.5, "PBE0-D3(BJ)": 55.2, "ωB97M-V in C-PCM": 53.4}, {"member": "6 further water molecules", "note": "Associative.", "ωB97M-V": 45.4, "PBE0-D3(BJ)": 52.8, "r²SCAN-D4": 41.2, "LC-ωPBE-D3(BJ)": 53.3, "ωB97M-V in C-PCM": 51.2}]}, {"quantity": "the path's highest free energy above the separate reactants at 25 °C, in kJ/mol", "methods_and_checks": ["Each cluster is a free molecule, whose name gives the bond that breaks after a dash, or as atoms 1 and 2 of its SMILES, and one step's rate isn't a film's etch rate. The functionals' values are def2-TZVPD single points by PySCF 2.15.1, in SMD water unless another continuum is named, on B3LYP-D4's structures, which a learned potential proposed, and with B3LYP-D4's vibrations. Any CCSD(T) is Psi4 1.11's DLPNO, with MP2's correction to the basis limit and ωB97M-V's solvation. The separate reactants are the cluster alone, and the etchant with its waters, each at 1 mol/L but for water, which is pure. Every method's barrier is along the path whose top is the lowest found by ωB97M-V, though it may start from a minimum beside that path, and every method's highest free energy is on that same path, which needn't be the lowest by the other methods. These calculations missed their check against measurements. ωB97M-V's barriers are 13 kJ/mol (17%) off on average for molecules in water, and order 49 of 53 clearly different pairs rightly, but its differences are about as far off as the measured ones are large. Against films' etch rates it's 27 kJ/mol (30%) off for Si, Ge and their compounds, and 44 (54%) too low for metals' oxides. It orders only 24 of 35 clear pairs of films rightly, and wrongly makes nitride faster than silica in dilute HF, and Ge slower than Si in H₂O₂."], "members": [{"member": "no further water molecules", "ωB97M-V": 50.2, "PBE0-D3(BJ)": 50.6, "r²SCAN-D4": 44.7, "LC-ωPBE-D3(BJ)": 49.3, "CCSD(T)": 60.3, "ωB97M-V in C-PCM": 53.7}, {"member": "1 further water molecule", "ωB97M-V": 61.7, "PBE0-D3(BJ)": 63.7, "r²SCAN-D4": 55.7, "LC-ωPBE-D3(BJ)": 63.3, "CCSD(T)": 70.2, "ωB97M-V in C-PCM": 65.5}, {"member": "2 further water molecules", "ωB97M-V": 56.0, "PBE0-D3(BJ)": 56.6, "r²SCAN-D4": 46.4, "LC-ωPBE-D3(BJ)": 58.7, "CCSD(T)": 65.6, "ωB97M-V in C-PCM": 59.2}, {"member": "3 further water molecules", "ωB97M-V": 46.3, "PBE0-D3(BJ)": 49.4, "r²SCAN-D4": 39.7, "LC-ωPBE-D3(BJ)": 49.3, "CCSD(T)": 53.7, "ωB97M-V in C-PCM": 48.4}, {"member": "4 further water molecules", "ωB97M-V": 50.5, "PBE0-D3(BJ)": 55.2, "ωB97M-V in C-PCM": 53.4}, {"member": "6 further water molecules", "ωB97M-V": 45.4, "PBE0-D3(BJ)": 52.8, "r²SCAN-D4": 41.2, "LC-ωPBE-D3(BJ)": 53.3, "ωB97M-V in C-PCM": 51.2}]}]}